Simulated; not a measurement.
{"film": "amorphous In–Ga oxide (In:Ga = 1:2)", "defect": "an added N₂ molecule", "series": "N₂ molecules in amorphous In–Ga oxide (In:Ga = 1:2), from site to site", "method": "Plane-wave PAW DFT in our DFT code, at the one k-point (¼, ¼, ¼) and at the film's own fixed lattice. r²SCAN found the structures, with the middle of a smooth cutoff at 330 eV in the searches and then at 540 eV. HSE06, DD-PBE0 and HISS are single points at those structures, at 510 eV. DD-PBE0 has 1/ε∞ = 0.284 of exact exchange, by the film's calculated ε∞, and HISS is a double range-separated hybrid. An even number of electrons was relaxed without spin, and then tested for a lower magnetic state in r²SCAN, but not in the hybrids. \"HSE06, relaxed\" is no single point, but has each structure converged again in HSE06. At each charge DFT relaxed starting structures about the site. Where a first round of those gave a form of the wanted sort, with an even number of electrons, a learned potential proposed more. The lowest form of that sort was taken, which needn't be the lowest in the cell. Where hops were searched, it then settled, step by step, into any lower minimum that it reaches with its charge kept, either over less than 0.2 eV or, if that minimum is no hop away, by a way no higher than its lowest hop. The film wasn't annealed about it. Only whole, neutral N₂ was searched. The first starts lay within about 3.5 Å of the chosen O, and were followed wherever they relaxed to. No dispersion correction was added, which would lower a molecule's energy in the film. Its turning and rattling are treated as harmonic vibrations, which is crude in a wide void. A hop moves the defect by over 1.5 Å, or changes which anions are bonded to each other. It keeps its charge all the way, and in r²SCAN has a barrier back of at least 0.15 eV. Ways on which the charge leaves for a band weren't aimed at, and don't count. A hop may only cross the void that it's in, and leaving that can take several times as much, so the lowest doesn't show how mobile it is. It starts beside its cell's widest void, so the barriers to leaving that are probably higher than those between narrower places. A hop's barrier is r²SCAN's highest saddle over the start, with no zero-point energy or correction for images. Where it has several, those within 0.1 eV of that one were tested too, and some lower ones, as where its prefactor is large. Its rate adds the waiting time over any of them that lengthens the wait by a quarter or more in some method. An untested one may still be the slowest. A rate is along that one way, and counts no time in any minimum but the start. A hop's end may fall further. A single hop may be undone, so these aren't the activation energies of diffusion. Climbing-image nudged elastic bands (NEBs) ran towards the likeliest neighbouring minima. A saddle was sought at each hump, and any that converged was relaxed down both sides, until saddles, or NEBs with no hump, joined the two ends, or a few rounds had run. The lowest hops found are given, with each sort of end in turn. Rates are from harmonic transition-state theory with quantum modes and no thermal expansion, times Skodje and Truhlar's tunnelling factor for a parabolic barrier. A prefactor is one saddle's rate divided by exp(−barrier/kT), so it includes the zero-point energy, which the barrier leaves out. Every method's rate has r²SCAN's prefactor, in which any other mode within 15 cm⁻¹ of zero counts as 15. The modes are the whole cell's, at the lower cutoff. Structures and charges are r²SCAN's. A way that was still unjoined after a few rounds of NEBs was dropped, unless those put it under every joined hop, in which case more were run. In, Ga and Zn count as bonded to O, F or N within 2.65, 2.35 and 2.5 Å, and to Cl within 0.35 more. Two anions are bonded within 2.1 Å, or 2.3 with Cl. A metal's count of O leaves out an added O₂. Its bond to O is broken or made if it passes that length by 0.15 Å on both sides.", "film's_making": "The film is modelled by 8 cubic, periodic and stoichiometric cells of 180 atoms, with no surface and no hydrogen of their own. A learned potential cooled each from a melt, at 10 K/ps from 1,900 to 700 K, at no pressure. r²SCAN relaxed the cells to zero pressure, though a cube keeps a shear stress of about 1 GPa, and aged them: it put a vacancy (neutral, and +2) or a proton at each O, or a hydride beside each metal atom, relaxed, undid that and relaxed again, and kept any form that was over 0.04 eV lower with no O–O or metal–metal bond. A wider search can still find lower ones. A sputtered or ALD film isn't made so, and its structure may differ.", "known_errors": "At 14 sites of seven such defects in two compositions, r²SCAN's search was repeated with about twice the starts and paths. Two, of F and Cl in an O's place, found lower starts and hadn't ended. Of the others' 14 lowest barriers, eight stayed within 0.05 eV, and six fell, by 3 to 23%, so a lower hop is often missed. Converged again in cells four times as large, in r²SCAN at the lower cutoff, 13 barriers moved by 0.06 eV (root mean square; 4% of their mean), and one of them by about 20%. Another, which moves 26 atoms, didn't converge there. At the same structures, 94 r²SCAN barriers, none of them O₂'s, differed in VASP by 0.05 eV (root mean square; 4% of their mean), and the oxide ion's by 9%. Against the RPA at the same structures, 131 barriers of F, Cl, N₂ and the oxide ion differed by 8% in r²SCAN, 4% in HSE06, 5% in DD-PBE0 and 14% in HISS (root mean squares, over their mean of 1.3 eV). These defects' prefactors weren't tested, and nor was the harmonic approximation.", "lab_check": "We know of no measured barrier or rate that is surely this defect's, so these values are unchecked.", "cell": {"atoms": "In24 Ga48 O108", "side_Å": 12.97, "film's_density_g/cm³": 5.82}, "site": "cell 3, site 79, an O that was chosen beside its cell's widest void", "charges": [{"charge": "0", "start": {"it_is": "an N₂ molecule", "bonds": ["N–N at 1.096 Å"], "its_anions": [{"atom": "N", "its_metals_(and_how_many_O_each_has)": "none", "Bader_charge_e": -0.08}, {"atom": "N", "its_metals_(and_how_many_O_each_has)": "none", "Bader_charge_e": -0.04}]}, "search": "12 relaxations at neighbouring places, 17 NEBs and 14 saddles, some of which may be the same", "hops": [{"hop": "N₂ moves to another place", "its_move_Å": 2.13, "saddles_on_the_way": 5, "at_the_highest": "a rearrangement on the way", "film's_change": {"furthest_move": "N by 2.32 Å", "move_over_0.5_Å": "2 N, 4 Ga and 7 O", "bonds_broken": "1 In–O and 6 Ga–O", "bonds_made": "2 In–O and 10 Ga–O"}, "saddle": {"its_unstable_mode_moves_most": "O", "bonds": ["N–N at 1.094 Å"], "its_anions": [{"atom": "N", "its_metals_(and_how_many_O_each_has)": "none", "Bader_charge_e": -0.05}, {"atom": "N", "its_metals_(and_how_many_O_each_has)": "none", "Bader_charge_e": -0.04}], "moving_O's_metals": "Ga at 1.85 Å (6 O), Ga at 2.02 Å (5 O)", "atoms_within_3.5_Å_of_the_moving_O_xyz": "O 0.00 0.00 0.00; Ga -0.11 -1.70 -0.73; Ga -1.65 0.75 -0.88; O -1.21 -0.64 -2.13; Ga 2.51 0.75 0.25; O 1.46 -1.33 -1.96; O -0.45 2.16 1.79; N 1.58 -1.35 1.95; O 1.74 2.16 -0.67; O -1.09 2.54 -0.86; O -2.83 0.58 0.64; O -1.32 -2.62 0.83; Ga 0.35 3.10 0.20; In 0.58 0.10 -3.17; Ga -2.04 1.32 2.13; O 1.11 -3.17 0.11", "imaginary_wavenumber_cm⁻¹": 95}, "end": {"it_is": "an N₂ molecule", "bonds": ["N–N at 1.099 Å"], "its_anions": [{"atom": "N", "its_metals_(and_how_many_O_each_has)": "none", "Bader_charge_e": 0.0}, {"atom": "N", "its_metals_(and_how_many_O_each_has)": "Ga at 2.25 Å (4 O)", "Bader_charge_e": -0.11}]}, "end_over_the_start_eV": {"r²SCAN": 1.41, "HSE06": 1.45, "DD-PBE0": 1.47, "HISS": 1.63, "HSE06, relaxed": 1.43}, "barrier_eV": {"r²SCAN": 1.67, "HSE06": 1.77, "DD-PBE0": 1.82, "HISS": 2.05, "HSE06, relaxed": 1.76}, "barrier's_range_across_methods": {"eV": 0.38, "percent_of_their_mean": 21}, "zero-point_change_eV": -0.08, "rates": {"100 °C": {"prefactor_THz": 69.0, "log10_of_the_rate_per_second": {"r²SCAN": -8.7, "HSE06": -10.1, "DD-PBE0": -10.7, "HISS": -13.8, "HSE06, relaxed": -9.9}, "range_in_decades": 5.1}, "250 °C": {"prefactor_THz": 50.0, "log10_of_the_rate_per_second": {"r²SCAN": -2.4, "HSE06": -3.4, "DD-PBE0": -3.8, "HISS": -6.0, "HSE06, relaxed": -3.2}, "range_in_decades": 3.7}, "400 °C": {"prefactor_THz": 44.0, "log10_of_the_rate_per_second": {"r²SCAN": 1.2, "HSE06": 0.4, "DD-PBE0": 0.0, "HISS": -1.7, "HSE06, relaxed": 0.5}, "range_in_decades": 2.8}}, "notes": ["Much of the cell rearranges on the way, so its barrier and prefactor may depend strongly on the cell's size."]}], "barriers_of_the_other_hops_that_were_found,_in_r²SCAN_at_the_lower_cutoff_eV": [2.12, 2.15, 2.38, 3.06, 3.32]}], "note_on_the_runs": "A run of rough relaxations has up to four, with the time of all and the steps of the longest.", "run_times": ["rough r²SCAN relaxations of a search, in our DFT code, 3 runs (182 atoms): 647 to 1,096 s each on 4 vCPUs (AMD EPYC, Intel Xeon).", "rough r²SCAN bands, with their saddles and descents, in our DFT code, 17 runs (182 atoms): 359 to 5,862 s each on 4 vCPUs (AMD EPYC, AMD EPYC 9755, Intel Xeon).", "r²SCAN saddle search and single point, in our DFT code (182 atoms): 461 s on 8 vCPUs (AMD EPYC 9755).", "single points in HSE06, DD-PBE0, HISS, with the search for lower states, in our DFT code, 2 runs (182 atoms): 41 to 54 s each on one H100.", "HSE06 saddle search and single point, in our DFT code (182 atoms): 33 s on one H100.", "r²SCAN relaxation and single point, in our DFT code (182 atoms): 320 s on 8 vCPUs (Intel Xeon).", "HSE06 relaxation and single point, in our DFT code (182 atoms): 24 s on one H100.", "the whole cell's rough r²SCAN force constants, by finite differences, in our DFT code, 3 runs (182 atoms): 222 to 259 s each on one H100.", "single points in r²SCAN, HSE06, DD-PBE0, HISS, with the search for lower states, in our DFT code, 2 runs (182 atoms): 43 to 55 s each on one H100."]}